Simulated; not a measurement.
{"material": "P3₁21 Se(10-10) on I-42d AgGaS₂(110)", "family": "junctions of semiconductors and insulators", "design": {"substrate": "AgGaS2", "film": "Se", "fit": 1}, "method": "One abrupt interface between two stoichiometric slabs in vacuum, at 0 K, with the film strained to the substrate. Indices are on the axes of each space group's standard setting. Each crystal was relaxed beforehand in r²SCAN+rVV10 in VASP. The learned potential PET-MAD ranked its faces and endings, and with D3 chose the arrangement, and but for magnetic metals and some other magnets set the film's thinning and inner displacements and each slab's far face, which DFT holds as they are. r²SCAN+rVV10 in our DFT code (PAW, 480 eV, dipole correction) relaxed up to 6 Å on each side of the interface, and the same atoms of each slab alone, for up to three pairs of endings. The values are those of the pair with the highest work of separation less the cost of its two cuts, which is the potential's less what the bare slabs gain in DFT. Band edges are those of the unstrained bulk crystals in HSE06, plus any spin–orbit shift from r²SCAN in VASP, lined up by the atoms' potentials in each slab's middle, and followed to the interface along any field there.", "check_against_measurements": {"summary": "The valence offsets were compared with published measurements on 103 pairs, whatever face was measured, and the conduction offsets on 40, many of them derived from measured gaps. They were 0.91 and 0.93 eV off (root mean square). Half of the valence offsets were within 0.38 eV, but 19 missed by over 1 eV, and the worst by 3.9 eV. Sorted afterwards, those with a face that is said to be made neutral by a partly filled plane, or with a warning of a field, did no better than predicting no change, and those with a gap of over 6 eV were about 1.2 eV off. The work and the dipole are unchecked. About a fifth of the library was added after this comparison: most of its magnets, ordered alloys and semimetals, every crystal of over 24 atoms, and those with Pr, Nd or a noble gas.", "properties": {"valence offset": {"bar": "missed, with a mean error in a change of 0.92 eV, against a bar of 0.35 and 1.76 for predicting no change", "least_change_taken_as_resolved": "0.95 eV"}, "conduction offset": {"bar": "missed, with a mean error in a change of 0.70 eV, against a bar of 0.35 and 1.42 for predicting no change", "least_change_taken_as_resolved": "0.95 eV"}}}, "known_limit": "Our DFT code often warns that a k-mesh, which is shifted off Γ, lacks the crystal's symmetry. For 107 bulk crystals with that warning, the HSE06 gaps were within 0.1 eV of VASP's. Its effect on the slabs is untested.", "warnings": ["Nothing tests how far the two crystals would react in time, or whether this interface could be grown. Other faces, endings or oxygen contents can give very different values."], "caution": "Some of these results are doubtful; see the notes after them.", "substrate": {"formula": "AgGaS2", "space_group": "I-42d", "lattice_lengths_A": [5.735, 5.735, 10.313], "face": "(110)", "cells_in_the_ending": 1, "outer_planes_before_relaxing": "AgGaS, S at 0.3 Å, AgGaS at 2.1 Å, S at 2.3 Å", "on_the_relaxed_bare_face": "each element's outermost atom lies at a depth of 0.0 Å for S, 1.0 Å for Ag and 1.0 Å for Ga", "hse06_gap_eV": 2.27, "r2scan_rvv10_gap_without_spin_orbit_coupling_eV": 1.56, "spin_orbit_coupling_included": true, "bare_ionisation_energy_eV": 6.52, "bare_electron_affinity_eV": 4.25}, "film": {"formula": "Se", "space_group": "P3_121", "lattice_lengths_A": [4.312, 4.312, 5.031], "face": "(10-10)", "cells_in_the_ending": 1, "outer_planes_before_relaxing": "Se, Se at 0.9 Å, Se at 1.7 Å", "note": "The lattice lengths are the unstrained crystal's, and the bare levels the strained film's.", "hse06_gap_eV": 1.57, "r2scan_rvv10_gap_without_spin_orbit_coupling_eV": 1.09, "spin_orbit_coupling_included": true, "bare_ionisation_energy_eV": 5.41, "bare_electron_affinity_eV": 3.84}, "fit": "6 cells of Se(10-10) on 3 of AgGaS₂(110), with [1-213] along [1-11], in 125.5 Å² and 240 atoms; the film is strained by +1.1% and −4.7% in the plane and +3.5% along its normal", "values": {"valence_offset_eV": 0.35, "conduction_offset_eV": -0.34, "work_of_separation_J_per_m2": 0.24, "shortest_distance_across_A": 2.75, "interface_dipole_eV": -0.75, "alignment": "straddling (type I), with the lower conduction edge in Se and the higher valence edge in Se"}, "standard_errors": {}, "definitions": {"valence_offset_eV": "The film's valence edge less the substrate's.", "conduction_offset_eV": "The film's conduction edge less the substrate's.", "work_of_separation_J_per_m2": "The energy to part the interface into two relaxed slabs, with the film still strained.", "shortest_distance_across_A": "The shortest distance between an atom of the substrate and one of the film.", "interface_dipole_eV": "How far joining raises the film's levels against the substrate's, from where a common vacuum level puts them."}, "search": ["the learned potential PET-MAD, with D3's dispersion, relaxed 32 placings, and has a work of separation of 0.28 J/m² for this one", "AgGaS₂ ends, before relaxing and in one cell of its face, in AgGaS, S at 0.3 Å, AgGaS at 2.1 Å, S at 2.3 Å", "Se ends, before relaxing and in one cell of its face, in Se, Se at 0.9 Å, Se at 1.7 Å", "Se is chiral, and the search may have laid it in either hand"], "other_endings": [], "bonding": "shortest distance across 2.75 Å (Se–Ga, the film's atom first); contacts within 1.17 times their covalent radii and 0.7 Å of both atoms' shortest: Se–Ga 1.6 per nm² at 2.75 Å, Se–Ag 0.8 per nm² at 2.80 Å", "structure": {"cell_A": [[6.56, 0.0, 0.0], [1.919, 19.125, 0.0], [0.0, 0.0, 60.48]], "symbols": "S Ag Ga S S Ag Ga S S Ag Ga S S Ag Ga S S Ag Ga S S Ag Ga S S Ag Ga S S Ag Ga S S Ag Ga S S Ag Ga S S Ag Ga S S Ag Ga S S Ag Ga S S Ag Ga S S Ag Ga S S Ag Ga S S Ag Ga S S Ag Ga S S Ag Ga S S Ag Ga S S Ag Ga S S Ag Ga S S Ag Ga S S Ag Ga S S Ag Ga S S Ag Ga S S Ag Ga S S Ag Ga S S Ag Ga S S Ag Ga S S Ag Ga S S Ag Ga S S Ag Ga S Se Se Se Se Se Se Se Se Se Se Se Se Se Se Se Se Se Se Se Se Se Se Se Se Se Se Se Se Se Se Se Se Se Se Se Se Se Se Se Se Se Se Se Se Se Se Se Se Se Se Se Se Se Se Se Se Se Se Se Se Se Se Se Se Se Se Se Se Se Se Se Se Se Se Se Se Se Se Se Se Se Se Se Se Se Se Se Se Se Se Se Se Se Se Se Se Se Se Se Se Se Se Se Se Se Se Se Se", "substrate_atoms": 132, "positions_from_the_learned_potential_A": [[2.85, 5.71, 7.86], [2.27, 3.53, 8.84], [6.1, 0.16, 8.89], [6.6, 2.32, 8.52], [6.0, 5.52, 10.28], [5.42, 19.01, 10.17], [5.77, 3.25, 10.41], [3.64, 2.44, 10.63], [0.32, 2.53, 12.29], [6.54, 0.02, 12.47], [2.5, 3.18, 12.45], [2.63, 5.46, 12.57], [3.42, 2.27, 14.32], [5.79, 3.19, 14.47], [3.28, -0.0, 14.47], [6.12, 5.7, 14.63], [2.84, 5.7, 16.35], [2.51, 3.19, 16.5], [0.0, 0.0, 16.5], [6.7, 2.27, 16.66], [5.93, 5.46, 18.38], [3.28, 0.0, 18.53], [5.79, 3.19, 18.53], [3.61, 2.51, 18.68], [0.33, 2.51, 20.4], [0.0, 0.0, 20.56], [2.51, 3.19, 20.56], [2.65, 5.46, 20.71], [3.42, 2.27, 22.43], [5.79, 3.19, 22.58], [3.28, -0.0, 22.58], [6.12, 5.7, 22.74], [2.86, 5.66, 24.42], [2.54, 3.14, 24.66], [1.94, 19.12, 24.62], [6.71, 2.27, 24.76], [5.91, 5.46, 26.49], [5.36, 18.84, 26.8], [5.77, 3.2, 26.63], [3.65, 2.35, 26.82], [0.34, 2.66, 28.53], [6.22, 0.15, 28.35], [2.31, 3.63, 28.08], [2.76, 5.61, 28.79], [1.3, 12.08, 7.86], [7.28, 9.91, 8.84], [4.55, 6.54, 8.89], [5.06, 8.69, 8.52], [4.45, 11.9, 10.28], [1.96, 6.26, 10.17], [4.22, 9.62, 10.41], [2.09, 8.81, 10.63], [5.33, 8.91, 12.29], [4.99, 6.39, 12.47], [7.51, 9.56, 12.45], [7.64, 11.84, 12.57], [1.88, 8.64, 14.32], [4.24, 9.56, 14.47], [1.73, 6.38, 14.47], [4.57, 12.07, 14.63], [1.29, 12.07, 16.35], [7.52, 9.56, 16.5], [5.01, 6.38, 16.5], [5.16, 8.64, 16.66], [4.38, 11.83, 18.38], [1.73, 6.38, 18.53], [4.24, 9.56, 18.53], [2.07, 8.89, 18.68], [5.35, 8.89, 20.4], [5.01, 6.38, 20.56], [7.52, 9.56, 20.56], [7.66, 11.83, 20.71], [1.88, 8.64, 22.43], [4.24, 9.56, 22.58], [1.73, 6.38, 22.58], [4.57, 12.07, 22.74], [1.3, 12.07, 24.46], [7.5, 9.55, 24.62], [5.02, 6.38, 24.61], [5.13, 8.65, 24.74], [4.41, 11.82, 26.48], [1.77, 6.25, 26.6], [4.18, 9.55, 26.62], [2.02, 8.84, 26.82], [5.29, 8.81, 28.42], [5.18, 6.27, 28.9], [7.33, 9.79, 28.45], [7.42, 11.87, 29.1], [6.32, 18.46, 7.86], [5.73, 16.28, 8.84], [3.0, 12.91, 8.89], [3.51, 15.07, 8.52], [2.9, 18.27, 10.28], [6.97, 12.63, 10.17], [2.67, 16.0, 10.41], [7.1, 15.19, 10.63], [3.79, 15.28, 12.29], [3.44, 12.77, 12.47], [5.96, 15.93, 12.45], [6.09, 18.21, 12.57], [6.89, 15.02, 14.32], [2.69, 15.94, 14.47], [6.75, 12.75, 14.47], [3.03, 18.45, 14.63], [6.31, 18.45, 16.35], [5.97, 15.94, 16.5], [3.47, 12.75, 16.5], [3.61, 15.02, 16.66], [2.84, 18.21, 18.38], [6.75, 12.75, 18.53], [2.69, 15.94, 18.53], [7.08, 15.26, 18.68], [3.8, 15.26, 20.4], [3.47, 12.75, 20.56], [5.97, 15.94, 20.56], [6.12, 18.21, 20.71], [6.89, 15.02, 22.43], [2.69, 15.94, 22.58], [6.75, 12.75, 22.58], [3.03, 18.45, 22.74], [6.32, 18.45, 24.46], [5.96, 15.93, 24.62], [3.47, 12.75, 24.62], [3.59, 15.02, 24.78], [2.89, 18.2, 26.47], [6.89, 12.6, 26.76], [2.66, 15.93, 26.68], [7.06, 15.18, 26.79], [3.7, 15.27, 28.57], [3.03, 12.81, 28.33], [5.86, 16.0, 28.54], [6.07, 18.14, 29.06], [4.58, 14.84, 52.62], [2.4, 14.83, 51.78], [2.21, 12.66, 50.86], [3.08, 16.26, 48.61], [3.86, 13.08, 47.73], [7.24, 14.09, 46.85], [4.56, 14.64, 44.75], [2.38, 14.68, 43.86], [2.16, 12.49, 42.98], [3.08, 16.23, 40.88], [3.86, 13.08, 39.99], [7.24, 14.09, 39.11], [4.56, 14.64, 37.02], [2.37, 14.66, 36.12], [2.13, 12.5, 35.25], [2.75, 16.2, 32.83], [3.57, 12.8, 31.4], [6.94, 14.64, 30.57], [7.54, 11.66, 52.62], [5.36, 11.64, 51.78], [5.17, 9.47, 50.86], [6.04, 13.08, 48.61], [6.82, 9.89, 47.73], [3.64, 10.9, 46.85], [7.52, 11.45, 44.75], [5.34, 11.49, 43.86], [5.12, 9.31, 42.98], [6.04, 13.05, 40.88], [6.82, 9.89, 39.99], [3.64, 10.9, 39.11], [7.52, 11.45, 37.02], [5.34, 11.49, 36.06], [5.1, 9.31, 35.24], [5.64, 13.41, 32.22], [7.26, 8.87, 30.97], [3.99, 10.52, 30.82], [3.95, 8.47, 52.62], [1.76, 8.45, 51.78], [1.57, 6.29, 50.86], [2.44, 9.89, 48.61], [3.22, 6.71, 47.73], [6.6, 7.71, 46.85], [3.92, 8.27, 44.75], [1.74, 8.3, 43.86], [1.52, 6.12, 42.98], [2.44, 9.86, 40.88], [3.22, 6.71, 39.99], [6.6, 7.71, 39.11], [3.92, 8.27, 37.02], [1.74, 8.31, 36.1], [1.57, 6.1, 35.28], [2.61, 9.42, 32.32], [3.51, 6.18, 32.09], [7.02, 6.47, 30.97], [6.91, 5.28, 52.62], [4.72, 5.27, 51.78], [4.53, 3.1, 50.86], [5.4, 6.7, 48.61], [6.18, 3.52, 47.73], [3.0, 4.53, 46.85], [6.88, 5.08, 44.75], [4.7, 5.11, 43.86], [4.48, 2.93, 42.98], [5.4, 6.67, 40.88], [6.18, 3.52, 39.99], [3.0, 4.53, 39.11], [6.88, 5.08, 37.02], [4.69, 5.14, 36.13], [4.51, 2.92, 35.29], [5.65, 6.36, 32.97], [6.3, 3.29, 32.36], [3.25, 3.88, 31.62], [3.31, 2.09, 52.62], [1.12, 2.08, 51.78], [2.85, 19.04, 50.86], [1.8, 3.51, 48.61], [2.58, 0.33, 47.73], [5.96, 1.34, 46.85], [3.28, 1.89, 44.75], [1.1, 1.93, 43.86], [2.8, 18.87, 42.98], [1.8, 3.48, 40.88], [2.58, 0.33, 39.99], [5.96, 1.34, 39.11], [3.28, 1.89, 37.02], [1.06, 1.92, 36.22], [2.79, 18.87, 35.28], [1.88, 3.21, 33.42], [2.5, 0.28, 32.28], [5.98, 1.15, 31.46], [8.18, 18.03, 52.62], [6.0, 18.02, 51.78], [5.81, 15.85, 50.86], [4.76, 0.33, 48.61], [7.46, 16.27, 47.73], [4.28, 17.28, 46.85], [8.16, 17.83, 44.75], [5.98, 17.86, 43.86], [5.76, 15.68, 42.98], [4.76, 0.3, 40.88], [7.46, 16.27, 39.99], [4.28, 17.28, 39.11], [8.16, 17.83, 37.02], [5.95, 17.85, 36.15], [5.71, 15.7, 35.24], [4.69, 0.17, 33.21], [7.17, 16.57, 31.98], [4.07, 17.35, 31.2]], "relaxed_positions_A": [[2.85, 5.71, 7.86], [2.27, 3.53, 8.84], [6.1, 0.16, 8.89], [6.6, 2.32, 8.52], [6.0, 5.52, 10.28], [5.42, 19.01, 10.17], [5.77, 3.25, 10.41], [3.64, 2.44, 10.63], [0.32, 2.53, 12.29], [6.54, 0.02, 12.47], [2.5, 3.18, 12.45], [2.63, 5.46, 12.57], [3.42, 2.27, 14.32], [5.79, 3.19, 14.47], [3.28, 0.0, 14.47], [6.12, 5.7, 14.63], [2.84, 5.7, 16.35], [2.51, 3.19, 16.5], [0.0, 0.0, 16.5], [6.7, 2.27, 16.66], [5.93, 5.46, 18.38], [3.28, 0.0, 18.53], [5.79, 3.19, 18.53], [3.61, 2.51, 18.68], [0.33, 2.51, 20.4], [0.0, 0.0, 20.56], [2.51, 3.19, 20.56], [2.65, 5.46, 20.71], [3.42, 2.27, 22.43], [5.79, 3.19, 22.58], [3.28, 0.0, 22.58], [6.12, 5.7, 22.74], [2.86, 5.67, 24.43], [2.54, 3.15, 24.65], [1.94, 19.12, 24.61], [6.72, 2.27, 24.76], [5.9, 5.46, 26.49], [5.36, 18.84, 26.81], [5.77, 3.19, 26.62], [3.65, 2.35, 26.82], [0.34, 2.67, 28.54], [6.23, 0.18, 28.33], [2.32, 3.63, 28.07], [2.76, 5.61, 28.8], [1.3, 12.08, 7.86], [7.28, 9.91, 8.84], [4.55, 6.54, 8.89], [5.06, 8.69, 8.52], [4.45, 11.9, 10.28], [1.96, 6.26, 10.17], [4.22, 9.62, 10.41], [2.09, 8.81, 10.63], [5.33, 8.91, 12.29], [4.99, 6.39, 12.47], [7.51, 9.56, 12.45], [7.64, 11.84, 12.57], [1.88, 8.64, 14.32], [4.24, 9.56, 14.47], [1.73, 6.38, 14.47], [4.57, 12.07, 14.63], [1.29, 12.07, 16.35], [7.52, 9.56, 16.5], [5.01, 6.38, 16.5], [5.16, 8.64, 16.66], [4.38, 11.83, 18.38], [1.73, 6.38, 18.53], [4.24, 9.56, 18.53], [2.07, 8.89, 18.68], [5.35, 8.89, 20.4], [5.01, 6.38, 20.56], [7.52, 9.56, 20.56], [7.66, 11.83, 20.71], [1.88, 8.64, 22.43], [4.24, 9.56, 22.58], [1.73, 6.38, 22.58], [4.57, 12.07, 22.74], [1.29, 12.08, 24.47], [7.5, 9.56, 24.61], [5.02, 6.38, 24.61], [5.13, 8.65, 24.74], [4.41, 11.82, 26.48], [1.76, 6.25, 26.62], [4.18, 9.55, 26.61], [2.03, 8.83, 26.81], [5.3, 8.81, 28.42], [5.2, 6.28, 28.9], [7.32, 9.81, 28.4], [7.43, 11.86, 29.13], [6.32, 18.46, 7.86], [5.73, 16.28, 8.84], [3.0, 12.91, 8.89], [3.51, 15.07, 8.52], [2.9, 18.27, 10.28], [6.97, 12.63, 10.17], [2.67, 16.0, 10.41], [7.1, 15.19, 10.63], [3.79, 15.28, 12.29], [3.44, 12.77, 12.47], [5.96, 15.93, 12.45], [6.09, 18.21, 12.57], [6.89, 15.02, 14.32], [2.69, 15.94, 14.47], [6.75, 12.75, 14.47], [3.03, 18.45, 14.63], [6.31, 18.45, 16.35], [5.97, 15.94, 16.5], [3.47, 12.75, 16.5], [3.61, 15.02, 16.66], [2.84, 18.21, 18.38], [6.75, 12.75, 18.53], [2.69, 15.94, 18.53], [7.08, 15.26, 18.68], [3.8, 15.26, 20.4], [3.47, 12.75, 20.56], [5.97, 15.94, 20.56], [6.12, 18.21, 20.71], [6.89, 15.02, 22.43], [2.69, 15.94, 22.58], [6.75, 12.75, 22.58], [3.03, 18.45, 22.74], [6.31, 18.46, 24.47], [5.96, 15.94, 24.62], [3.47, 12.75, 24.61], [3.59, 15.02, 24.78], [2.88, 18.2, 26.47], [6.88, 12.6, 26.79], [2.66, 15.93, 26.67], [7.06, 15.18, 26.79], [3.7, 15.27, 28.57], [3.0, 12.82, 28.3], [5.84, 16.04, 28.51], [6.09, 18.16, 29.08], [4.6, 14.83, 52.59], [2.42, 14.82, 51.75], [2.22, 12.65, 50.83], [3.09, 16.25, 48.58], [3.87, 13.07, 47.7], [7.25, 14.08, 46.82], [4.57, 14.63, 44.72], [2.39, 14.66, 43.83], [2.17, 12.48, 42.95], [3.09, 16.22, 40.85], [3.87, 13.07, 39.96], [7.25, 14.08, 39.08], [4.57, 14.63, 36.99], [2.36, 14.65, 36.11], [2.13, 12.48, 35.21], [2.77, 16.18, 32.88], [3.59, 12.81, 31.39], [6.92, 14.62, 30.6], [7.56, 11.65, 52.59], [5.38, 11.63, 51.75], [5.18, 9.46, 50.83], [6.05, 13.07, 48.58], [6.83, 9.88, 47.7], [3.65, 10.89, 46.82], [7.53, 11.44, 44.72], [5.35, 11.48, 43.83], [5.13, 9.3, 42.95], [6.05, 13.04, 40.85], [6.83, 9.88, 39.96], [3.65, 10.89, 39.08], [7.53, 11.44, 36.99], [5.33, 11.49, 36.07], [5.1, 9.3, 35.21], [5.62, 13.43, 32.27], [7.27, 8.88, 30.99], [4.02, 10.51, 30.82], [3.96, 8.46, 52.59], [1.78, 8.44, 51.75], [1.58, 6.28, 50.83], [2.45, 9.88, 48.58], [3.23, 6.7, 47.7], [6.61, 7.7, 46.82], [3.93, 8.25, 44.72], [1.75, 8.29, 43.83], [1.53, 6.11, 42.95], [2.45, 9.85, 40.85], [3.23, 6.7, 39.96], [6.61, 7.7, 39.08], [3.93, 8.25, 36.99], [1.74, 8.3, 36.09], [1.59, 6.08, 35.25], [2.65, 9.39, 32.33], [3.49, 6.22, 32.11], [7.02, 6.5, 31.0], [6.92, 5.27, 52.59], [4.74, 5.26, 51.75], [4.54, 3.09, 50.83], [5.41, 6.69, 48.58], [6.19, 3.51, 47.7], [3.01, 4.51, 46.82], [6.89, 5.07, 44.72], [4.71, 5.1, 43.83], [4.49, 2.92, 42.95], [5.41, 6.66, 40.85], [6.19, 3.51, 39.96], [3.01, 4.51, 39.08], [6.89, 5.07, 36.99], [4.69, 5.13, 36.12], [4.52, 2.91, 35.24], [5.65, 6.38, 32.99], [6.3, 3.3, 32.39], [3.24, 3.91, 31.62], [3.32, 2.08, 52.59], [1.14, 2.07, 51.75], [2.86, 19.03, 50.83], [1.81, 3.5, 48.58], [2.59, 0.32, 47.7], [5.97, 1.33, 46.82], [3.29, 1.88, 44.72], [1.11, 1.91, 43.83], [2.81, 18.86, 42.95], [1.81, 3.47, 40.85], [2.59, 0.32, 39.96], [5.97, 1.33, 39.08], [3.29, 1.88, 36.99], [1.06, 1.9, 36.19], [2.8, 18.85, 35.22], [1.89, 3.22, 33.42], [2.49, 0.28, 32.3], [5.94, 1.15, 31.46], [8.2, 18.02, 52.59], [6.02, 18.01, 51.75], [5.82, 15.84, 50.83], [4.77, 0.32, 48.58], [7.47, 16.26, 47.7], [4.29, 17.26, 46.82], [8.17, 17.82, 44.72], [5.99, 17.85, 43.83], [5.77, 15.67, 42.95], [4.77, 0.29, 40.85], [7.47, 16.26, 39.96], [4.29, 17.26, 39.08], [8.17, 17.82, 36.99], [5.95, 17.85, 36.14], [5.71, 15.69, 35.2], [4.67, 0.2, 33.23], [7.17, 16.53, 32.04], [4.06, 17.32, 31.24]], "largest_force_eV_per_A": 0.045}, "notes_on_the_results": {"warnings": ["The joined cell has rearranged, moving an atom of Se in Se by 1.7 Å, and another search could end elsewhere."]}, "run_times": ["structure search with the learned potential PET-MAD and D3 (240 atoms): 486 s on 16 vCPUs (AMD EPYC).", "r²SCAN+rVV10 potentials and edges of a bulk crystal in our DFT code, 2 runs (3 to 8 atoms): 6 to 14 s each on 16 vCPUs (AMD EPYC, Intel Xeon).", "HSE06 band edges of a bulk crystal in our DFT code, 2 runs (3 to 8 atoms): 11 to 12 s each on 16 vCPUs (AMD EPYC).", "r²SCAN+rVV10 relaxation of a slab in our DFT code (240 atoms): 849 s on 60 vCPUs (Intel Xeon).", "r²SCAN+rVV10 single point of a slab in our DFT code (240 atoms): 404 s on 60 vCPUs (Intel Xeon).", "r²SCAN+rVV10 relaxation of a slab in our DFT code, 2 runs (108 to 132 atoms): 276 to 307 s each on 16 vCPUs (Intel Xeon).", "r²SCAN+rVV10 single point of a slab in our DFT code, 2 runs (108 to 132 atoms): 125 to 336 s each on 16 vCPUs (Intel Xeon)."]}